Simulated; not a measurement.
{"formula": "Sc2Po3", "space_group": "C2/m", "property": "Bader charges", "method": {"name": "r²SCAN+rVV10, with Bader's analysis of the density", "program": "our DFT code", "known_error": "In our tests on over 100 crystals, our DFT code's and VASP's mean charges of an element differed by 0.01 e in the median, and by about 0.3 e at most, in perchlorates, where our DFT code's match a calculation with all the electrons."}, "notes": ["A Bader charge is not an oxidation state: in a salt it's usually smaller, and in an alloy it also counts how the atoms share the space.", "Our own script averages the atoms' charges, and gives any maximum of the density on a bond between two like atoms of a non-metal or metalloid to those atoms.", "Electrons between the atoms, as in an electride, count as an atom's unless the density has a maximum there.", "The values leave out spin–orbit coupling.", "The remaining notes are on the crystal's structure and ground state.", "Nearly all the compounds of Po from which the hull is built are copies of like elements' compounds, so a missing competing phase is likelier than usual."], "caution": "The crystal's structure or ground state is in some doubt; see the notes after the results.", "structure": {"cell": {"a": 7.293, "b": 12.627, "c": 7.343, "beta": 109.58}, "sites": [["Sc", "2a", 0, 0, 0], ["Sc", "2d", 0, 0.5, 0.5], ["Sc", "4g", 0, 0.3371, 0], ["Po", "4i", 0.2424, 0, 0.7402], ["Po", "8j", 0.249, 0.3318, 0.7459]], "relaxed_in": "r²SCAN+rVV10", "starting_structure": "a guess, made by putting other elements into another crystal's structure, with its cell estimated from like compounds, by learned potentials and a fit to DFT's volumes"}, "values": {"mean_charges_e": {"Sc": 1.62, "Po": -1.08}, "mean_basin_volumes_Å3": {"Sc": 12.5, "Po": 44.8}}, "ground_state": {"method": "r²SCAN+rVV10", "program": "our DFT code", "energy_above_hull_meV_per_atom": 0, "magnetic_order": "none"}, "notes_on_the_results": {"notes": ["The remaining notes are on the crystal's structure and ground state.", "The ground state's bands, in r²SCAN+rVV10, touch or overlap only slightly, and that functional can close a real gap.", "Spin–orbit coupling takes the ground state's density of states at the Fermi level from 0.02 to 0.17 per eV per atom."]}, "run_times": {"this_property": ["Our DFT code, r²SCAN+rVV10 single point with Bader charges (10 atoms, 288 k-points): 28 s on 16 vCPUs (Intel Xeon)."]}}